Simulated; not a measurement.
{"property": "ideal tensile strength", "host": "Os", "host_structure": "hcp", "load": "tension along [0 0 0 1]", "series": ["Ideal strengths of hcp Os", "The ideal strength of hcp crystals in tension along [0 0 0 1]"], "definition": "The crystal is stretched along [0 0 0 1], which is z, with its atoms and the other five stresses relaxed. The x axis is along [2 -1 -1 0]. The ideal strength is the first peak of the true stress against the engineering strain, along a path that keeps the cell's periodicity and the symmetry that the load leaves. It is an upper bound for a crystal with no defects, and real ones usually fail far below it.", "method": "r²SCAN, PBEsol and RPBE each relaxed the crystal and followed its own path, in VASP 6.6.1 (a patched build), in a cell of 2 atoms with 13,122 k-points and Methfessel–Paxton smearing of 0.16 eV. All values are from plane waves to 600 eV and the PAW dataset Os_sv_GW. Stresses were corrected for the basis's Pulay stress. An optimiser of ours relaxed whatever the load's symmetry leaves free, until what was left should change the stress by about 1% or 0.02 GPa, though a point, even the peak, can be some 6% high where the crystal is about to give way. The highest point was then nudged, within that symmetry, and relaxed again more tightly. A fall of under 2% or 0.12 GPa isn't counted as a peak. The peak is the highest calculated point, so its strain can be off by half a step, and its stress can be about 2% low. The runs had no spin, and at the highest stress a start from parallel moments found no lower state. r²SCAN's path was tested near its highest stress, and further back if it was unstable there. The test took the phonons by finite displacements (Phonopy), at the 18 wavevectors of a supercell of 36 atoms with 216 k-points, and long waves in every direction from the elastic constants under that stress. It misses instabilities at other wavevectors, and any that has healed by that strain. Wavevectors are in the conventional cell's reciprocal vectors. A long wave's stiffness isn't given where a phonon at Γ is imaginary. There is no spin–orbit coupling, zero-point motion or temperature.", "known_errors": "On the cases calculated so far, the main method missed its check against published measurements, most of them taken from abstracts or at second hand: the limit in tension should be at least the strength of the best whiskers, nanowires and sheets, and was 2.4 times that at the median of 31 axes. But it was over 10% below in 5, mostly fcc metals along [1 1 0], whose measurements are themselves doubtful. Over all, the order was right in 84% of the pairs whose measurements differ by over 30%. In a sample of cases, a finer k-mesh with less smearing moved most peaks by under 1%, but several metals' by up to 7%. Where a curve pauses, the mesh can also decide whether that pause counts as the first peak, and so change the value severalfold. Single points in a second code, our DFT code, on the same structures gave most peak stresses within 2%, and all over 1 GPa within 6%. A metal's first slope is less certain than its peak. ", "peak_stress_GPa": {"r2SCAN": 67.2, "PBEsol": 67.5, "RPBE": 60.0}, "agreement": "The methods span 7.5 GPa, or 12% of their mean size.", "strain_at_the_peak_percent": {"r2SCAN": 17.5, "PBEsol": 17.5, "RPBE": 16.2}, "how_the_path_ends": {"r2SCAN, PBEsol and RPBE": "The stress passes through a smooth peak."}, "earlier_instability": "In r²SCAN the path becomes unstable at about 6.8% strain and 42.8 GPa, which is 64% of its highest stress, by a soft phonon at q = (0, 0.333, 0). Beyond that the crystal would leave this path. It may fail there, or turn into a less symmetric form that carries more, which wasn't followed.", "peak_stress_over_modulus_under_this_load_r2SCAN": 0.087, "unstrained_crystal": {"space_group": "P6_3/mmc (194)", "conventional_cell_to_which_the_indices_refer": {"r2SCAN": {"a_ang": 2.738, "c_ang": 4.316, "gamma": 120.0}, "PBEsol": {"a_ang": 2.729, "c_ang": 4.308, "gamma": 120.0}, "RPBE": {"a_ang": 2.765, "c_ang": 4.361, "gamma": 120.0}}, "modulus_under_this_load_from_the_elastic_constants_r2SCAN_GPa": 773, "the_same_from_a_parabola_through_the_path's_first_three_points_r2SCAN_GPa": 775, "structure_r2SCAN": {"cell_ang": [[2.738, 0.0, 0.0], [-1.369, 2.371, 0.0], [0.0, 0.0, 4.316]], "atoms_ang": ["Os 0.000 1.581 1.079", "Os 1.369 0.790 3.237"]}}, "path_r2SCAN": {"columns": ["strain_percent", "stress_GPa", "energy_meV_per_atom", "volume_change_percent", "strain_along_x_percent", "strain_along_y_percent", "the_Os–Os_bond_that_stretches_most_ang"], "rows": ["0.0 | 0.01 | 0.0 | 0.0 | 0.0 | 0.0 | 2.675", "1.0 | 7.54 | 3.3 | 0.6 | -0.2 | -0.2 | 2.691", "2.5 | 18.0 | 20.1 | 1.4 | -0.5 | -0.5 | 2.714", "5.0 | 33.5 | 76.0 | 3.0 | -1.0 | -1.0 | 2.754", "7.5 | 46.2 | 161.5 | 4.7 | -1.3 | -1.3 | 2.796", "10.0 | 56.0 | 270.4 | 6.4 | -1.6 | -1.6 | 2.838", "12.5 | 63.3 | 396.5 | 8.1 | -2.0 | -2.0 | 2.88", "15.0 | 67.2 | 533.9 | 9.7 | -2.3 | -2.3 | 2.923", "17.5 | 67.2 | 674.2 | 11.2 | -2.7 | -2.7 | 2.966", "20.0 | 65.5 | 811.1 | 12.6 | -3.1 | -3.1 | 3.008"]}, "tests_of_stability_r2SCAN": {"columns": ["strain_percent", "lowest_phonon", "stiffness_of_the_softest_long_wave_GPa"], "rows": ["5.0 | 2.23 THz at q = (0, 0.333, 0) | 196.7", "7.5 | 1.34i THz at q = (0, 0.333, 0) | 162.6", "10.0 | 2.73i THz at q = (0, 0.333, 0) | 131.2", "15.0 | 4.22i THz at q = (0, 0.333, 0) | –"]}, "path_PBEsol_strain_percent_and_stress_GPa": "0.0 0.03; 1.0 7.53; 2.5 18.0; 5.0 33.5; 7.5 46.4; 10.0 56.3; 12.5 63.6; 15.0 67.4; 17.5 67.5; 20.0 66.1; 22.5 64.6", "path_RPBE_strain_percent_and_stress_GPa": "0.0 0.03; 1.0 6.76; 2.5 16.2; 5.0 30.0; 7.5 41.3; 10.0 50.0; 12.5 56.4; 15.0 59.7; 16.2 60.0; 17.5 59.7; 20.0 58.2", "at_the_highest_stress_r2SCAN": {"space_group": "P6_3/mmc (194)", "stresses_xx_yy_zz_yz_xz_xy_GPa_tension_positive": [-0.01, -0.01, 67.2, 0.0, 0.0, 0.0], "bonds_in_the_cell_with_their_lengths_unstrained_and_here_ang": ["6 Os–Os: 2.68 to 2.97", "6 Os–Os: 2.74 to 2.66"], "structure": {"cell_ang": [[2.663, 0.0, 0.0], [-1.332, 2.307, 0.0], [0.0, 0.0, 5.072]], "atoms_ang": ["Os 0.000 1.538 1.268", "Os 1.332 0.769 3.804"]}}, "run_times": ["r²SCAN relaxation of the crystal, in VASP (2 atoms): 495 s on 16 vCPUs (AMD EPYC).", "r²SCAN relaxations along the path, in VASP (2 atoms): 901 s on 16 vCPUs (AMD EPYC).", "r²SCAN single point at the peak, and a trial of moments, in VASP (2 atoms): 230 s on 16 vCPUs (AMD EPYC).", "r²SCAN phonons and stiffness of the unstrained crystal, in VASP (36 atoms): 4,980 s on 32 vCPUs (Intel Xeon).", "r²SCAN phonons and stiffness of the strained crystal, in VASP, 4 runs (36 atoms): 4,401 to 8,491 s each on 32 vCPUs (AMD EPYC).", "PBEsol relaxation of the crystal, in VASP (2 atoms): 101 s on 16 vCPUs (AMD EPYC).", "PBEsol relaxations along the path, in VASP (2 atoms): 343 s on 16 vCPUs (Intel Xeon).", "RPBE relaxation of the crystal, in VASP (2 atoms): 75 s on 16 vCPUs (AMD EPYC).", "RPBE relaxations along the path, in VASP (2 atoms): 462 s on 16 vCPUs (AMD EPYC)."]}